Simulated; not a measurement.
{"property": "local vibrational modes of a defect", "host": "zinc-blende GaAs", "formula": "GaAs", "defect": "Be on a site of Ga paired with S on a site of As", "symbol": "Be_Ga–S_As", "charge": "0", "space_group_of_the_host": "F-43m", "series": ["Local modes of Be on a site of Ga paired with another defect, in zinc-blende GaAs", "Local modes of Be_Ga–S_As in zinc-blende GaAs, by charge", "Local modes of Be_Ga–S_As(0) across hosts"], "method": "Every value is calculated by DFT, and not measured, in the plane-wave PAW program VASP 6.6.1, and is in the meta-GGA r²SCAN unless it's under another method's name. The cell has 64 sites, on the lattice of r²SCAN in our DFT code, with a shifted 2×2×2 k-mesh, a cutoff of 500 eV and the PAW files As_GW, Be, Ga_d_GW and S_GW. Each run began with a rough one in PBEsol. The form and spin that it starts from were the lowest at this charge in HSE06, in a search of many sites, shapes and spins in our DFT code, on an earlier build, in which this charge is stable for some Fermi levels. That leaves out states whose carrier spreads into the host's bands. Such a search misses a lower form in about 4% of cases. r²SCAN relaxed that start, and moved each light atom (Be#1 and S#2) by ±0.02 Å along three axes. The other force constants began as the perfect supercell's in r²SCAN, with guessed springs for new bonds. Those that a local mode needs were then calculated, by further moves along it, until at least 95% of it lay along calculated moves. That analysis is by our own code. To compare methods, r²SCAN, the screened hybrid HSE06 and the GGAs PBEsol and RPBE were each set to relax the defect in a cell of 64 sites with one k-point, and to move it there along the highest of those modes, up to three (only the highest of a degenerate set), allowing for a small change in their shape. All keep that one lattice. Each method's own would change its values. There is no dispersion term, spin–orbit coupling, temperature or zero-point expansion of the lattice.", "lab_check": "For modes of heavier atoms, r²SCAN passed a check against 45 measured lines in semiconductors, with none in an oxide. It found no mode for one. Its harmonic values of the rest were 2.0% off on average and 9% at worst, and its changes between defects in one host were 8% off, with the right sign in 269 of the 270 that were over 3%. HSE06 was about 2% off, and PBEsol and RPBE 3 to 4% too low. Over both H and heavier atoms, 45 isotope shifts were 4.6% off. Most of the measured lines were read in abstracts, reviews and tables, and no mode in a gap of the host's bands was among them.", "known_error": "No larger cell was tried in this host. In silicon, a cell of this size with this k-mesh mostly gave wavenumbers up to 3% lower than one of 216 sites, and another structure for H beside Pt or Ag. Harder PAW files at 950 eV changed 115 defects' modes by 0.5% on average and 7% at most. Moving every atom changed three defects' by at most 0.2%. A mode near a band's edge can count as local in one cell and not in another, and one can be missed if it's weakly localised, above all in a gap, or if it lies mostly on a displaced neighbour. Under 1,000 cm⁻¹ HSE06's values, which come from its forces, are now and then rough. ", "definitions": "A local mode here lies outside the perfect crystal's phonon bands (over 1% above their top, or in a gap and 2.5% clear of them), and has at least 30% of its kinetic energy on the light atoms and their neighbours. The defect's other atoms may have modes of their own, which are given apart, and only where they were calculated and lie over 2% above the bands. The point group is that of the atoms within about 3 Å of the defect, to 0.05 Å. Modes that it makes degenerate are given as one, at their mean, since the cell's shape and its k-points can split them, and can lower the point group too. Wavenumbers are harmonic unless they're called anharmonic, and are for each element's commonest isotope. Whether a mode shows in infrared absorption or Raman scattering isn't calculated. A light atom's force constants and own wavenumbers are with every other atom held, along its three principal axes, and aren't lines of a spectrum. Its quartiles are those of the wavenumbers among which its kinetic energy along that axis is shared once all atoms move. Inside the host's bands these are rough, since they rest mostly on the perfect crystal's force constants, and are no sharp lines. A small v is a vacancy.", "structure_in_r²SCAN": {"shape": "One Be lies on a 4-fold site of Ga, with 1 S at 2.30 Å and 3 As at 2.30 Å. One S lies on a 4-fold site of As, with 1 Be at 2.30 Å and 3 Ga at 2.48 Å. Those two atoms are 2.30 Å apart.", "point_group": "C3v", "atoms_Å": {"Be#1": "0.000 0.000 0.000", "S#2": "-1.327 1.326 -1.327", "As#3": "1.345 1.293 1.345", "As#4": "-1.293 -1.345 1.345", "As#5": "1.344 -1.346 -1.292", "Ga#6": "0.047 2.785 -2.785", "Ga#7": "-2.786 -0.048 -2.786", "Ga#8": "-2.786 2.785 0.048"}, "largest_force_left_eV/Å": 0.01}, "electrons_in_r²SCAN": {"net_spin_μB": 0, "least_gap_within_one_spin_at_the_k_point_eV": 1.66, "energies_of_other_net_spins_above_it_unrelaxed_with_64_sites_and_one_k_point_eV": {"2 μB": 1.6}}, "top_of_the_host's_phonon_bands_in_r²SCAN": "285 cm⁻¹, from the force constants of a perfect cell of 216 sites. Those lack the long-range field of the longest longitudinal optical waves, which may lie higher, or in a gap. Without that field a gap among the optical bands can also close, and a mode in it then isn't listed.", "local_modes": [{"r²SCAN_wavenumber_cm⁻¹": 473, "degeneracy": 2, "split_in_this_cell_into_cm⁻¹": [473, 473], "lies": "66% above the host's phonon bands", "shares_of_its_kinetic_energy": {"Be#1": 0.93}, "by_method_with_64_sites_and_one_k_point_cm⁻¹": {"r²SCAN": 476, "HSE06": 487, "PBEsol": 476, "RPBE": 500}, "methods'_range_as_%_of_their_mean": 4.9}, {"r²SCAN_wavenumber_cm⁻¹": 363, "degeneracy": 1, "lies": "27% above the host's phonon bands", "shares_of_its_kinetic_energy": {"Be#1": 0.87, "As#3": 0.03, "As#4": 0.03, "As#5": 0.03}, "moves_for_a_longest_of_1": {"Be#1": "0.58 -0.58 0.58", "As#3": "-0.04 -0.01 -0.04", "As#4": "0.01 0.04 -0.04", "As#5": "-0.04 0.04 0.01"}, "changes_of_bonds_with_those_moves": {"Be#1–S#2": 1.05, "Be#1–As#5": -0.4, "Be#1–As#3": -0.4, "Be#1–As#4": -0.4}, "direction_of_Be#1's_move": "0° from a ⟨111⟩ direction", "by_method_with_64_sites_and_one_k_point_cm⁻¹": {"r²SCAN": 351, "HSE06": 362, "PBEsol": 392, "RPBE": 417}, "methods'_range_as_%_of_their_mean": 17.3}], "light_atoms_in_r²SCAN": [{"atom": "Be#1", "neighbours_Å": {"S#2": 2.298, "As#5": 2.3, "As#3": 2.3, "As#4": 2.3}, "principal_axes": [{"axis": "-0.15 0.62 0.77", "force_constant_eV/Å²": 6.96, "own_wavenumber_cm⁻¹": 458, "quartiles_cm⁻¹": [470, 470, 470]}, {"axis": "0.80 0.53 -0.27", "force_constant_eV/Å²": 6.95, "own_wavenumber_cm⁻¹": 458, "quartiles_cm⁻¹": [470, 470, 470]}, {"axis": "-0.58 0.58 -0.58", "force_constant_eV/Å²": 3.94, "own_wavenumber_cm⁻¹": 345, "quartiles_cm⁻¹": [360, 360, 360]}]}, {"atom": "S#2", "neighbours_Å": {"Be#1": 2.298, "Ga#6": 2.479, "Ga#7": 2.479, "Ga#8": 2.479}, "principal_axes": [{"axis": "0.81 0.30 -0.51", "force_constant_eV/Å²": 6.92, "own_wavenumber_cm⁻¹": 243, "quartiles_cm⁻¹": [230, 250, 270]}, {"axis": "-0.12 -0.76 -0.64", "force_constant_eV/Å²": 6.91, "own_wavenumber_cm⁻¹": 242, "quartiles_cm⁻¹": [230, 250, 260]}, {"axis": "0.58 -0.58 0.57", "force_constant_eV/Å²": 5.92, "own_wavenumber_cm⁻¹": 224, "quartiles_cm⁻¹": [210, 230, 240]}]}], "bonds_by_method_with_64_sites_and_one_k_point_Å": {"Be#1–S#2": {"r²SCAN": 2.297, "HSE06": 2.288, "PBEsol": 2.251, "RPBE": 2.227}}, "host_crystal": {"primitive_cell_Å": ["2.8340 -2.8341 0.0000", "-2.8340 0.0000 -2.8340", "2.8340 2.8341 0.0000"], "supercell_matrices": {"64 sites": [[2, 4, 2], [2, 0, 2], [2, 0, -2]]}}, "run_times": ["r²SCAN relaxation, force constants and local modes, in VASP, in the small cell, on a 2×2×2 k-mesh (64 atoms): 2,288 s on 32 vCPUs (Intel Xeon).", "r²SCAN relaxation and displacements, in VASP, in the small cell (64 atoms): 1,064 s on 16 vCPUs (Intel Xeon).", "HSE06 relaxation and displacements, in VASP, in the small cell (64 atoms): 1,242 s on 32 vCPUs (Intel Xeon).", "PBEsol relaxation and displacements, in VASP, in the small cell (64 atoms): 397 s on 16 vCPUs (AMD EPYC).", "RPBE relaxation and displacements, in VASP, in the small cell (64 atoms): 586 s on 16 vCPUs (Intel Xeon).", "r²SCAN single point at another spin, in VASP, in the small cell (64 atoms): 164 s on 32 vCPUs (AMD EPYC)."]}